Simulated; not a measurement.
{"series": "A free film of rutile (P4₂/mnm) SnO2 with (110) faces, 4 layers of cations thick, in a 2×1 cell, at its crystal's own lattice, with n × (HF taken up) on each face of the cell", "what_changes": "the number n", "about": "These values are gathered from the members' own records, and the series may have further members that aren't given here. A pair of members is compared in the methods that have both. The methods disagree on it if two put it in opposite orders, each by more than any stated margin, and it's otherwise too close to tell if one is within that margin. Signs are counted likewise. A percentage is null where the mean size is within the margin. Agreement between methods doesn't show that they're right.", "quantities": [{"quantity": "the mean surface energy of its two faces, against free HF at 0 K, in J/m²", "methods_and_checks": ["Single points, in VASP unless another code is named, on r²SCAN+rVV10 structures that the learned potential PET-MAD searched, at 0 K with static nuclei. One-shot HSE06 is HSE06's energy and levels on r²SCAN+rVV10's orbitals, without self-consistency. It hasn't been checked against measurements. A search with twice the effort, from another seed, found a lower form, by over 0.02 J/m², in 3 of 34 films with an ending or moved ions that keep their phase. The largest gain was 0.09 J/m², or 8% of their mean surface energy. The records give the forms so found, but a film with no such start may have missed as much."], "members": [{"member": "n = 2", "r²SCAN+rVV10": -0.118, "r²SCAN": -0.234, "PBEsol": -0.259, "LDA": -0.315, "one-shot HSE06": -0.191}, {"member": "n = 4", "note": "Some of its molecules are on no cation, and its levels depend on how those are turned, so they aren't compared.", "r²SCAN+rVV10": -0.667, "r²SCAN": -0.721, "PBEsol": -0.743, "LDA": -1.012, "one-shot HSE06": -0.61}], "agreement": {"margin": 0.02, "all methods": {"on_each_member's_sign": {"agree": 2, "disagree": 0}, "on_each_pair's_order": {"agree": 1, "disagree": 0}}, "r²SCAN against r²SCAN+rVV10": {"on_each_member's_sign": {"agree": 2, "disagree": 0}, "on_each_pair's_order": {"agree": 1, "disagree": 0}, "mean_difference": -0.085, "mean_absolute_difference_as_percent_of_the_mean_size": 21.7, "mean_absolute_difference_in_changes_between_members_as_percent_of_their_mean_size": 11.3}, "PBEsol against r²SCAN+rVV10": {"on_each_member's_sign": {"agree": 2, "disagree": 0}, "on_each_pair's_order": {"agree": 1, "disagree": 0}, "mean_difference": -0.108, "mean_absolute_difference_as_percent_of_the_mean_size": 27.6, "mean_absolute_difference_in_changes_between_members_as_percent_of_their_mean_size": 11.8}, "LDA against r²SCAN+rVV10": {"on_each_member's_sign": {"agree": 2, "disagree": 0}, "on_each_pair's_order": {"agree": 1, "disagree": 0}, "mean_difference": -0.271, "mean_absolute_difference_as_percent_of_the_mean_size": 69.0, "mean_absolute_difference_in_changes_between_members_as_percent_of_their_mean_size": 27.0}, "one-shot HSE06 against r²SCAN+rVV10": {"on_each_member's_sign": {"agree": 2, "disagree": 0}, "on_each_pair's_order": {"agree": 1, "disagree": 0}, "mean_difference": -0.008, "mean_absolute_difference_as_percent_of_the_mean_size": 16.6, "mean_absolute_difference_in_changes_between_members_as_percent_of_their_mean_size": 23.7}}}, {"quantity": "the film's energy over the compound's usual crystal, against free HF at 0 K, in meV per cation", "methods_and_checks": ["Single points, in VASP unless another code is named, on r²SCAN+rVV10 structures that the learned potential PET-MAD searched, at 0 K with static nuclei. One-shot HSE06 is HSE06's energy and levels on r²SCAN+rVV10's orbitals, without self-consistency. It hasn't been checked against measurements. A search with twice the effort, from another seed, found a lower form, by over 0.02 J/m², in 3 of 34 films with an ending or moved ions that keep their phase. The largest gain was 0.09 J/m², or 8% of their mean surface energy. The records give the forms so found, but a film with no such start may have missed as much."], "members": [{"member": "n = 2", "r²SCAN+rVV10": -39.6, "r²SCAN": -78.3, "PBEsol": -86.7, "LDA": -105.8, "one-shot HSE06": -64.0}, {"member": "n = 4", "note": "Some of its molecules are on no cation, and its levels depend on how those are turned, so they aren't compared.", "r²SCAN+rVV10": -223.7, "r²SCAN": -241.9, "PBEsol": -249.0, "LDA": -339.3, "one-shot HSE06": -204.6}], "agreement": {"margin": 3.0, "all methods": {"on_each_member's_sign": {"agree": 2, "disagree": 0}, "on_each_pair's_order": {"agree": 1, "disagree": 0}}, "r²SCAN against r²SCAN+rVV10": {"on_each_member's_sign": {"agree": 2, "disagree": 0}, "on_each_pair's_order": {"agree": 1, "disagree": 0}, "mean_difference": -28.5, "mean_absolute_difference_as_percent_of_the_mean_size": 21.6, "mean_absolute_difference_in_changes_between_members_as_percent_of_their_mean_size": 11.1}, "PBEsol against r²SCAN+rVV10": {"on_each_member's_sign": {"agree": 2, "disagree": 0}, "on_each_pair's_order": {"agree": 1, "disagree": 0}, "mean_difference": -36.2, "mean_absolute_difference_as_percent_of_the_mean_size": 27.5, "mean_absolute_difference_in_changes_between_members_as_percent_of_their_mean_size": 11.8}, "LDA against r²SCAN+rVV10": {"on_each_member's_sign": {"agree": 2, "disagree": 0}, "on_each_pair's_order": {"agree": 1, "disagree": 0}, "mean_difference": -90.9, "mean_absolute_difference_as_percent_of_the_mean_size": 69.0, "mean_absolute_difference_in_changes_between_members_as_percent_of_their_mean_size": 26.8}, "one-shot HSE06 against r²SCAN+rVV10": {"on_each_member's_sign": {"agree": 2, "disagree": 0}, "on_each_pair's_order": {"agree": 1, "disagree": 0}, "mean_difference": -2.65, "mean_absolute_difference_as_percent_of_the_mean_size": 16.5, "mean_absolute_difference_in_changes_between_members_as_percent_of_their_mean_size": 23.6}}}, {"quantity": "the energy of the change from the bare film, against free HF at 0 K, in eV for each (HF taken up)", "methods_and_checks": ["Single points, in VASP unless another code is named, on r²SCAN+rVV10 structures that the learned potential PET-MAD searched, at 0 K with static nuclei. One-shot HSE06 is HSE06's energy and levels on r²SCAN+rVV10's orbitals, without self-consistency. It hasn't been checked against measurements. A search with twice the effort, from another seed, found a lower form, by over 0.02 J/m², in 3 of 34 films with an ending or moved ions that keep their phase. The largest gain was 0.09 J/m², or 8% of their mean surface energy. The records give the forms so found, but a film with no such start may have missed as much."], "members": [{"member": "n = 2", "r²SCAN+rVV10": -2.191, "r²SCAN": -2.062, "PBEsol": -1.871, "LDA": -2.229, "one-shot HSE06": -1.886}, {"member": "n = 4", "note": "Some of its molecules are on no cation, and its levels depend on how those are turned, so they aren't compared.", "r²SCAN+rVV10": -1.464, "r²SCAN": -1.358, "PBEsol": -1.26, "LDA": -1.581, "one-shot HSE06": -1.224}], "agreement": {"margin": 0.03, "all methods": {"on_each_member's_sign": {"agree": 2, "disagree": 0}, "on_each_pair's_order": {"agree": 1, "disagree": 0}}, "r²SCAN against r²SCAN+rVV10": {"on_each_member's_sign": {"agree": 2, "disagree": 0}, "on_each_pair's_order": {"agree": 1, "disagree": 0}, "mean_difference": 0.117, "mean_absolute_difference_as_percent_of_the_mean_size": 6.4, "mean_absolute_difference_in_changes_between_members_as_percent_of_their_mean_size": 3.2}, "PBEsol against r²SCAN+rVV10": {"on_each_member's_sign": {"agree": 2, "disagree": 0}, "on_each_pair's_order": {"agree": 1, "disagree": 0}, "mean_difference": 0.262, "mean_absolute_difference_as_percent_of_the_mean_size": 14.3, "mean_absolute_difference_in_changes_between_members_as_percent_of_their_mean_size": 16.0}, "LDA against r²SCAN+rVV10": {"on_each_member's_sign": {"agree": 2, "disagree": 0}, "on_each_pair's_order": {"agree": 1, "disagree": 0}, "mean_difference": -0.0775, "mean_absolute_difference_as_percent_of_the_mean_size": 4.2, "mean_absolute_difference_in_changes_between_members_as_percent_of_their_mean_size": 10.9}, "one-shot HSE06 against r²SCAN+rVV10": {"on_each_member's_sign": {"agree": 2, "disagree": 0}, "on_each_pair's_order": {"agree": 1, "disagree": 0}, "mean_difference": 0.272, "mean_absolute_difference_as_percent_of_the_mean_size": 14.9, "mean_absolute_difference_in_changes_between_members_as_percent_of_their_mean_size": 8.9}}}, {"quantity": "the mean surface stress, in N/m", "methods_and_checks": ["Single points, in VASP unless another code is named, on r²SCAN+rVV10 structures that the learned potential PET-MAD searched, at 0 K with static nuclei. One-shot HSE06 is HSE06's energy and levels on r²SCAN+rVV10's orbitals, without self-consistency. It hasn't been checked against measurements. A search with twice the effort, from another seed, found a lower form, by over 0.02 J/m², in 3 of 34 films with an ending or moved ions that keep their phase. The largest gain was 0.09 J/m², or 8% of their mean surface energy. The records give the forms so found, but a film with no such start may have missed as much."], "members": [{"member": "n = 2", "r²SCAN+rVV10": 1.07}, {"member": "n = 4", "note": "Some of its molecules are on no cation, and its levels depend on how those are turned, so they aren't compared.", "r²SCAN+rVV10": 0.27}]}]}